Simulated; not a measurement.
{"film": "amorphous In–Ga–Zn oxide (In:Ga:Zn = 3:1:1)", "defect": "one added O", "series": "Added O atoms in amorphous In–Ga–Zn oxide (In:Ga:Zn = 3:1:1), from site to site", "method": "Plane-wave PAW DFT in our DFT code, at the one k-point (¼, ¼, ¼) and at the film's own fixed lattice. r²SCAN found the structures, with the middle of a smooth cutoff at 330 eV in the searches and then at 540 eV. HSE06, DD-PBE0 and HISS are single points at those structures, at 510 eV. DD-PBE0 has 1/ε∞ = 0.26 of exact exchange, by the film's calculated ε∞, and HISS is a double range-separated hybrid. An even number of electrons was relaxed without spin, and then tested for a lower magnetic state in r²SCAN, but in the hybrids only at a peroxide's saddles with a narrow gap. \"HSE06, relaxed\" is no single point, but has each structure converged again in HSE06. At each charge DFT relaxed starting structures about the site. Where a first round of those gave a form of the wanted sort, with an even number of electrons, a learned potential proposed more. The lowest form of that sort was taken, which needn't be the lowest in the cell. Where hops were searched, it then settled, step by step, into any lower minimum that it reaches with its charge kept, either over less than 0.2 eV or, if that minimum is no hop away, by a way no higher than its lowest hop. The film wasn't annealed about it. At −2 the added O is an oxide ion like the rest, and is taken to be the one that is left over when all O are matched to the perfect film's sites by the least movement. At 0 two O are bonded, as a peroxide. The first starts lay within about 3.5 Å of the chosen O, and were followed wherever they relaxed to. The charge −1, which has one hole within 4.2 Å of the added O, was searched from their forms. A single hole counts as trapped if two atoms have at least 0.45 of its spin in r²SCAN, by Hirshfeld's moments. r²SCAN tends to spread a hole, and to distort the film too little about it. It may find none where a hybrid would, and the hybrids' single points may bind one too weakly. That, or a missed form, would make the correlation energy U too low. So a hole was also relaxed in HSE06 directly, with the metals pushed back from one O near the defect, and the spin set there. It began from r²SCAN's lowest minimum, or from the form with no hole, and r²SCAN's starts may include its result. In \"HSE06, relaxed\", levels and comparisons between sites take the lower of the two forms, unless that hole went over 4.2 Å away. Where it's over 0.1 eV the lower, those comparisons leave out the other methods' values that involve this charge, as a film's means always do. They leave out those values in every method where HSE06's hole didn't stay at the defect, and r²SCAN's lies over 0.2 eV above one that spread or went elsewhere. A hop moves the defect by over 1.5 Å, or changes which anions are bonded to each other. It keeps its charge all the way, and in r²SCAN has a barrier back of at least 0.15 eV. Ways on which the charge leaves for a band weren't aimed at, and don't count. An oxide ion often moves by pushing on the next, so any O within 3 Å of it may make that move. But where the spare's own place moves no more than 1.5 Å, it's called a rearrangement, and isn't ranked among the ion's hops. A peroxide's paths were searched without spin, so a lower one on which its two holes part would be missed. A hop's barrier is r²SCAN's highest saddle over the start, with no zero-point energy or correction for images. Where it has several, those within 0.1 eV of that one were tested too, and some lower ones, as where its prefactor is large. So was every saddle at which a peroxide's bond is over 1.6 Å long, or shared with a third O, as the hybrids raise those. Its rate adds the waiting time over any of them that lengthens the wait by a quarter or more in some method. An untested one may still be the slowest. A rate is along that one way, and counts no time in any minimum but the start. A hop's end may fall further. A single hop may be undone, so these aren't the activation energies of diffusion. Climbing-image nudged elastic bands (NEBs) ran towards the likeliest neighbouring minima. A saddle was sought at each hump, and any that converged was relaxed down both sides, until saddles, or NEBs with no hump, joined the two ends, or a few rounds had run. The lowest hops found are given, with each sort of end in turn. Rates are from harmonic transition-state theory with quantum modes and no thermal expansion, times Skodje and Truhlar's tunnelling factor for a parabolic barrier. A prefactor is one saddle's rate divided by exp(−barrier/kT), so it includes the zero-point energy, which the barrier leaves out. Every method's rate has r²SCAN's prefactor, in which any other mode within 15 cm⁻¹ of zero counts as 15. The modes are the whole cell's, at the lower cutoff. Structures and charges are r²SCAN's. A way that was still unjoined after a few rounds of NEBs was dropped, unless those put it under every joined hop, in which case more were run. In, Ga and Zn count as bonded to O, F or N within 2.65, 2.35 and 2.5 Å, and to Cl within 0.35 more. Two anions are bonded within 2.1 Å, or 2.3 with Cl. A metal's count of O leaves out an added O₂. Its bond to O is broken or made if it passes that length by 0.15 Å on both sides.", "film's_making": "The film is modelled by 8 cubic, periodic and stoichiometric cells of 168 atoms, with no surface and no hydrogen of their own. A learned potential cooled each from a melt, at 10 K/ps from 1,900 to 700 K, at no pressure. r²SCAN relaxed the cells to zero pressure, though a cube keeps a shear stress of about 1 GPa, and aged them: it put a vacancy (neutral, and +2) or a proton at each O, or a hydride beside each metal atom, relaxed, undid that and relaxed again, and kept any form that was over 0.04 eV lower with no O–O or metal–metal bond. A wider search can still find lower ones. A sputtered or ALD film isn't made so, and its structure may differ.", "known_errors": "At 14 sites of seven such defects in two compositions, r²SCAN's search was repeated with about twice the starts and paths. Two, of F and Cl in an O's place, found lower starts and hadn't ended. Of the others' 14 lowest barriers, eight stayed within 0.05 eV, and six fell, by 3 to 23%, so a lower hop is often missed. Converged again in cells four times as large, in r²SCAN at the lower cutoff, 13 barriers moved by 0.06 eV (root mean square; 4% of their mean), and one of them by about 20%. Another, which moves 26 atoms, didn't converge there. At the same structures, 94 r²SCAN barriers, none of them O₂'s, differed in VASP by 0.05 eV (root mean square; 4% of their mean), and the oxide ion's by 9%. Against the RPA at the same structures, 131 barriers of F, Cl, N₂ and the oxide ion differed by 8% in r²SCAN, 4% in HSE06, 5% in DD-PBE0 and 14% in HISS (root mean squares, over their mean of 1.3 eV). But 31 of a peroxide were on average 5% under the RPA's in r²SCAN, and 28% over it in HSE06, 33% in DD-PBE0 and 55% in HISS. These defects' prefactors weren't tested, and nor was the harmonic approximation.", "lab_check": "We know of no measured barrier or rate that is surely this defect's, so these values are unchecked.", "cell": {"atoms": "In42 Ga14 Zn14 O98", "side_Å": 13.01, "film's_density_g/cm³": 6.27}, "site": "cell 4, site 144, an O that was chosen at random, apart from its cell's others", "charges": [{"charge": "−2", "start": {"it_is": "an oxide ion", "its_anions": [{"atom": "O", "its_metals_(and_how_many_O_each_has)": "Ga at 1.83 Å (5 O), In at 2.11 Å (6 O), In at 2.22 Å (6 O), Zn at 2.41 Å (4 O)", "Bader_charge_e": -1.3}]}, "other_charges'_lowest_forms,_with_electrons_at_the_conduction_edge": {"0": {"away_Å": 4.3, "over_this_start,_with_that_move_but_no_barrier_eV": {"r²SCAN": 1.36, "HSE06": 1.53, "DD-PBE0": 2.2, "HISS": 2.17, "HSE06, relaxed": 1.61}}, "−1": {"away_Å": 0.9, "over_this_start,_with_that_move_but_no_barrier_eV": {"r²SCAN": 0.76, "HSE06": 1.2, "DD-PBE0": 1.57, "HISS": 1.7, "HSE06, relaxed": 1.2}}}, "search": "22 relaxations at neighbouring places, 19 NEBs and 18 saddles, some of which may be the same", "hops": [{"hop": "the spare oxide ion moves on", "the_spare's_place_moves,_whichever_O_takes_it,_by_Å": 1.69, "saddles_on_the_way": 1, "film's_change": {"furthest_move": "O by 1.69 Å", "move_over_0.5_Å": "5 O and 2 In", "bonds_broken": "6 In–O and 1 Ga–O", "bonds_made": "5 In–O and 1 Zn–O"}, "saddle": {"its_unstable_mode_moves_most": "O", "moving_O's_metals": "Ga at 1.87 Å (5 O), In at 1.99 Å (5 O), In at 2.28 Å (6 O)", "atoms_within_3.5_Å_of_the_moving_O_xyz": "O 0.00 0.00 0.00; Ga -0.75 -0.25 -1.70; In 1.92 0.11 0.51; In -1.93 0.14 1.20; O -2.22 -1.01 -0.75; O -0.97 1.61 -1.73; O -0.59 -1.11 2.24; In -0.33 2.83 -0.16; O 1.54 2.31 0.76; In -0.07 -2.74 1.09; O 1.81 -2.33 0.31; O -1.00 2.18 1.87; O 0.57 -0.82 -2.88; O 3.31 -0.10 -1.00", "imaginary_wavenumber_cm⁻¹": 94}, "end": {"it_is": "an oxide ion", "its_anions": [{"atom": "O", "its_metals_(and_how_many_O_each_has)": "Ga at 1.94 Å (5 O), In at 2.05 Å (6 O), In at 2.17 Å (6 O), In at 2.26 Å (6 O)", "Bader_charge_e": -1.3}]}, "end_over_the_start_eV": {"r²SCAN": 0.27, "HSE06": 0.29, "DD-PBE0": 0.29, "HISS": 0.28, "HSE06, relaxed": 0.28}, "barrier_eV": {"r²SCAN": 0.55, "HSE06": 0.56, "DD-PBE0": 0.56, "HISS": 0.5, "HSE06, relaxed": 0.56}, "barrier's_range_across_methods": {"eV": 0.06, "percent_of_their_mean": 11}, "zero-point_change_eV": -0.01, "rates": {"100 °C": {"prefactor_THz": 33.0, "log10_of_the_rate_per_second": {"r²SCAN": 6.1, "HSE06": 5.9, "DD-PBE0": 6.0, "HISS": 6.8, "HSE06, relaxed": 6.0}, "range_in_decades": 0.8}, "250 °C": {"prefactor_THz": 37.0, "log10_of_the_rate_per_second": {"r²SCAN": 8.3, "HSE06": 8.2, "DD-PBE0": 8.2, "HISS": 8.7, "HSE06, relaxed": 8.2}, "range_in_decades": 0.6}, "400 °C": {"prefactor_THz": 38.0, "log10_of_the_rate_per_second": {"r²SCAN": 9.5, "HSE06": 9.4, "DD-PBE0": 9.4, "HISS": 9.8, "HSE06, relaxed": 9.4}, "range_in_decades": 0.5}}}, {"hop": "the spare oxide ion moves on", "the_spare's_place_moves,_whichever_O_takes_it,_by_Å": 5.24, "saddles_on_the_way": 2, "film's_change": {"furthest_move": "O by 2.39 Å", "move_over_0.5_Å": "5 O, 1 In and 1 Zn", "bonds_broken": "7 In–O and 1 Zn–O", "bonds_made": "6 In–O, 1 Ga–O and 1 Zn–O"}, "saddle": {"its_unstable_mode_moves_most": "O", "moving_O's_metals": "Zn at 1.84 Å (4 O), In at 2.03 Å (5 O), Ga at 2.04 Å (5 O)", "atoms_within_3.5_Å_of_the_moving_O_xyz": "O 0.00 0.00 0.00; Zn -1.04 0.81 1.28; In -0.39 -0.92 -1.77; Ga 1.09 -1.37 1.04; O 0.18 -0.54 2.49; O 0.91 -2.38 -0.51; O 2.61 -0.43 0.47; O -0.56 1.21 -2.49; O 0.86 2.66 1.33; O 1.48 -0.56 -2.67; O -2.47 -0.70 1.78; In 1.39 1.82 -2.21; O -2.34 -1.62 -1.59; In -2.34 -2.41 0.52", "imaginary_wavenumber_cm⁻¹": 53}, "end": {"it_is": "an oxide ion", "its_anions": [{"atom": "O", "its_metals_(and_how_many_O_each_has)": "Ga at 1.86 Å (5 O), In at 2.03 Å (5 O), In at 2.14 Å (6 O)", "Bader_charge_e": -1.31}]}, "end_over_the_start_eV": {"r²SCAN": 0.52, "HSE06": 0.41, "DD-PBE0": 0.41, "HISS": 0.34}, "barrier_eV": {"r²SCAN": 0.91, "HSE06": 0.82, "DD-PBE0": 0.82, "HISS": 0.75, "HSE06, relaxed": 0.82}, "barrier's_range_across_methods": {"eV": 0.16, "percent_of_their_mean": 19}, "zero-point_change_eV": 0.03, "rates": {"100 °C": {"prefactor_THz": 1.8, "log10_of_the_rate_per_second": {"r²SCAN": 0.0, "HSE06": 1.2, "DD-PBE0": 1.2, "HISS": 2.1, "HSE06, relaxed": 1.2}, "range_in_decades": 2.2}, "250 °C": {"prefactor_THz": 2.2, "log10_of_the_rate_per_second": {"r²SCAN": 3.6, "HSE06": 4.5, "DD-PBE0": 4.5, "HISS": 5.1, "HSE06, relaxed": 4.4}, "range_in_decades": 1.5}, "400 °C": {"prefactor_THz": 2.4, "log10_of_the_rate_per_second": {"r²SCAN": 5.6, "HSE06": 6.2, "DD-PBE0": 6.3, "HISS": 6.8, "HSE06, relaxed": 6.2}, "range_in_decades": 1.2}}, "notes": ["At the end, relaxing in HSE06 led to another structure, with a move of 1.2 Å, so that has no value."]}], "barriers_of_the_other_hops_that_were_found,_in_r²SCAN_at_the_lower_cutoff_eV": [1.05, 1.52]}, {"charge": "0", "start": {"it_is": "a peroxide ion", "bonds": ["O–O at 1.494 Å"], "its_anions": [{"atom": "O", "its_metals_(and_how_many_O_each_has)": "Zn at 2.01 Å (4 O), Zn at 2.01 Å (4 O), Zn at 2.09 Å (5 O)", "Bader_charge_e": -0.74}, {"atom": "O", "its_metals_(and_how_many_O_each_has)": "Zn at 1.95 Å (4 O), In at 2.42 Å (6 O), Zn at 2.46 Å (5 O)", "Bader_charge_e": -0.69}]}, "other_charges'_lowest_forms,_with_electrons_at_the_conduction_edge": {"−1": {"away_Å": 3.8, "over_this_start,_with_that_move_but_no_barrier_eV": {"r²SCAN": -0.6, "HSE06": -0.33, "DD-PBE0": -0.64, "HISS": -0.47, "HSE06, relaxed": -0.4}}, "−2": {"away_Å": 4.3, "over_this_start,_with_that_move_but_no_barrier_eV": {"r²SCAN": -1.36, "HSE06": -1.53, "DD-PBE0": -2.2, "HISS": -2.17, "HSE06, relaxed": -1.61}}}, "search": "36 relaxations at neighbouring places, 19 NEBs and 25 saddles, some of which may be the same", "hops": [{"hop": "the O–O bond passes to another pair of O", "saddles_on_the_way": 2, "film's_change": {"furthest_move": "O by 1.91 Å", "move_over_0.5_Å": "1 O and 1 Zn", "bonds_made": "2 Zn–O"}, "saddle": {"its_unstable_mode_moves_most": "O", "bonds": ["O–O at 1.873 Å", "O–O at 1.908 Å"], "its_anions": [{"atom": "O", "its_metals_(and_how_many_O_each_has)": "Ga at 1.90 Å (5 O), In at 2.15 Å (5 O), In at 2.15 Å (6 O)", "Bader_charge_e": -1.03}, {"atom": "O", "its_metals_(and_how_many_O_each_has)": "Zn at 1.89 Å (4 O), Zn at 1.94 Å (4 O), Zn at 2.12 Å (5 O)", "Bader_charge_e": -1.04}, {"atom": "O", "its_metals_(and_how_many_O_each_has)": "Zn at 2.02 Å (4 O), Zn at 2.07 Å (5 O), In at 2.33 Å (6 O)", "Bader_charge_e": -0.67}], "moving_O's_metals": "Zn at 2.02 Å (4 O), Zn at 2.07 Å (5 O), In at 2.33 Å (6 O)", "atoms_within_3.5_Å_of_the_moving_O_xyz": "O 0.00 0.00 0.00; O 0.70 -1.73 -0.15; O -0.76 1.65 0.58; Zn -0.13 0.78 -1.86; Zn 1.00 0.95 1.54; In -1.38 -1.74 -0.68; O -0.14 -1.17 -2.51; O -2.40 -1.10 1.16; Zn -2.21 0.90 1.64; O 1.53 -0.78 2.37; O 2.72 1.36 0.52; O 1.50 1.72 -2.08; Ga 1.16 -2.44 1.55; Ga 2.92 0.96 -1.28; In 1.71 -2.07 -2.02", "imaginary_wavenumber_cm⁻¹": 278}, "end": {"it_is": "a peroxide ion", "bonds": ["O–O at 1.493 Å"], "its_anions": [{"atom": "O", "its_metals_(and_how_many_O_each_has)": "Zn at 2.12 Å (5 O), Zn at 2.13 Å (5 O), In at 2.24 Å (6 O)", "Bader_charge_e": -0.69}, {"atom": "O", "its_metals_(and_how_many_O_each_has)": "Ga at 1.94 Å (5 O), In at 2.19 Å (5 O), In at 2.38 Å (6 O)", "Bader_charge_e": -0.77}]}, "end_over_the_start_eV": {"r²SCAN": 0.39, "HSE06": 0.41, "DD-PBE0": 0.41, "HISS": 0.46, "HSE06, relaxed": 0.39}, "barrier_eV": {"r²SCAN": 0.86, "HSE06": 1.22, "DD-PBE0": 1.26, "HISS": 1.56, "HSE06, relaxed": 1.23}, "barrier's_range_across_methods": {"eV": 0.7, "percent_of_their_mean": 57}, "zero-point_change_eV": -0.04, "rates": {"100 °C": {"prefactor_THz": 11.0, "log10_of_the_rate_per_second": {"r²SCAN": 1.5, "HSE06": -3.5, "DD-PBE0": -4.0, "HISS": -8.0, "HSE06, relaxed": -3.5}, "range_in_decades": 9.5}, "250 °C": {"prefactor_THz": 9.2, "log10_of_the_rate_per_second": {"r²SCAN": 4.7, "HSE06": 1.2, "DD-PBE0": 0.8, "HISS": -2.1, "HSE06, relaxed": 1.1}, "range_in_decades": 6.8}, "400 °C": {"prefactor_THz": 8.5, "log10_of_the_rate_per_second": {"r²SCAN": 6.5, "HSE06": 3.8, "DD-PBE0": 3.5, "HISS": 1.3, "HSE06, relaxed": 3.7}, "range_in_decades": 5.3}}}], "barriers_of_the_other_hops_that_were_found,_in_r²SCAN_at_the_lower_cutoff_eV": [1.12, 1.2, 1.21, 1.52, 1.57, 1.82, 1.86], "notes": ["In r²SCAN, HSE06, DD-PBE0, HISS and relaxed HSE06, another charge's lowest form lies under the top of every hop that was found, so it may sooner change its charge in a film that has free electrons. Doing so in place may take more."]}], "note_on_the_runs": "A run of rough relaxations has up to four, with the time of all and the steps of the longest.", "run_times": ["rough r²SCAN relaxations of a search, in our DFT code, 15 runs (169 atoms): 619 to 1,981 s each on 4 vCPUs (AMD EPYC, Intel Xeon).", "rough r²SCAN bands, with their saddles and descents, in our DFT code, 38 runs (169 atoms): 274 to 6,178 s each on 4 vCPUs (AMD EPYC, Intel Xeon).", "r²SCAN saddle search and single point, in our DFT code, 3 runs (169 atoms): 543 to 664 s each on 8 vCPUs (Intel Xeon).", "single points in HSE06, DD-PBE0, HISS, with the search for lower states, in our DFT code, 4 runs (169 atoms): 43 to 94 s each on one H100.", "HSE06 saddle search and single point, in our DFT code, 2 runs (169 atoms): 867 to 1,950 s each on 16 vCPUs (AMD EPYC, Intel Xeon).", "r²SCAN relaxation and single point, in our DFT code, 3 runs (169 atoms): 430 to 586 s each on 8 vCPUs (Intel Xeon).", "single points in HSE06, DD-PBE0, HISS, with the search for lower states, in our DFT code, 2 runs (169 atoms): 652 to 782 s each on 16 vCPUs (AMD EPYC).", "HSE06 relaxation and single point, in our DFT code, 3 runs (169 atoms): 467 to 1,208 s each on 16 vCPUs (AMD EPYC, Intel Xeon).", "the whole cell's rough r²SCAN force constants, by finite differences, in our DFT code, 5 runs (169 atoms): 10,678 to 12,893 s each on 4 vCPUs (AMD EPYC).", "HSE06 saddle search and single point, in our DFT code (169 atoms): 34 s on one H100."]}